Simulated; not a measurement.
{"material": "C2/c SrSiO₃(10-1) on P-4m2 HgCdTe₂(100) [zincblende (110)]", "family": "junctions of semiconductors and insulators", "design": {"substrate": "HgCdTe2", "film": "SrSiO3", "fit": 1}, "method": "One abrupt interface between two stoichiometric slabs in vacuum, at 0 K, with the film strained to the substrate. Indices are on the axes of each space group's standard setting. Each crystal was relaxed beforehand in r²SCAN+rVV10 in VASP. The learned potential PET-MAD ranked its faces and endings, and with D3 chose the arrangement, and but for magnetic metals and some other magnets set the film's thinning and inner displacements and each slab's far face, which DFT holds as they are. r²SCAN+rVV10 in our DFT code (PAW, 480 eV, dipole correction) relaxed up to 6 Å on each side of the interface, and the same atoms of each slab alone, for up to three pairs of endings. The values are those of the pair with the highest work of separation less the cost of its two cuts, which is the potential's less what the bare slabs gain in DFT. Band edges are those of the unstrained bulk crystals in HSE06, plus any spin–orbit shift from r²SCAN in VASP, lined up by the atoms' potentials in each slab's middle, and followed to the interface along any field there.", "check_against_measurements": {"summary": "The valence offsets were compared with published measurements on 103 pairs, whatever face was measured, and the conduction offsets on 40, many of them derived from measured gaps. They were 0.91 and 0.93 eV off (root mean square). Half of the valence offsets were within 0.38 eV, but 19 missed by over 1 eV, and the worst by 3.9 eV. Sorted afterwards, those with a face that is said to be made neutral by a partly filled plane, or with a warning of a field, did no better than predicting no change, and those with a gap of over 6 eV were about 1.2 eV off. The work and the dipole are unchecked. About a fifth of the library was added after this comparison: most of its magnets, ordered alloys and semimetals, every crystal of over 24 atoms, and those with Pr, Nd or a noble gas.", "properties": {"valence offset": {"bar": "missed, with a mean error in a change of 0.92 eV, against a bar of 0.35 and 1.76 for predicting no change", "least_change_taken_as_resolved": "0.95 eV"}, "conduction offset": {"bar": "missed, with a mean error in a change of 0.70 eV, against a bar of 0.35 and 1.42 for predicting no change", "least_change_taken_as_resolved": "0.95 eV"}}}, "warnings": ["Spin–orbit coupling may close or invert HgCdTe₂'s gap, which these edges don't allow for, so they may be out by a few tenths of an eV.", "Under this face, HgCdTe₂'s ordered cell has planes with unlike shares of Hg and Cd, where a random alloy's are alike. So its bare levels and the values belong to this ordering and ending, and needn't be the alloy's.", "HgCdTe₂ is a small ordered cell, which stands for a crystal whose mixed atoms are usually disordered. Its gap and band edges may differ from a random one's by a few tenths of an eV.", "Only those faces of SrSiO₃ that have small cells were tried, so it may have one of lower energy.", "Nothing tests how far the two crystals would react in time, or whether this interface could be grown. Other faces, endings or oxygen contents can give very different values."], "substrate": {"formula": "HgCdTe2", "space_group": "P-4m2", "lattice_lengths_A": [4.609, 4.609, 6.555], "face": "(100)", "cells_in_the_ending": 1, "outer_planes_before_relaxing": "CdTe, HgTe at 2.3 Å", "on_the_relaxed_bare_face": "each element's outermost atom lies at a depth of 0.0 Å for Te, 0.8 Å for Cd and 2.4 Å for Hg", "hse06_gap_eV": 0.43, "r2scan_rvv10_gap_without_spin_orbit_coupling_eV": 0.29, "spin_orbit_coupling_included": true, "bare_ionisation_energy_eV": 5.1, "bare_electron_affinity_eV": 4.67}, "film": {"formula": "SrSiO3", "space_group": "C2/c", "lattice_lengths_A": [12.29, 7.119, 10.878], "face": "(10-1)", "cells_in_the_ending": 1, "outer_planes_before_relaxing": "O₂, Sr₂ at 1.0 Å, Si₂O₂ at 1.5 Å, O₄ at 1.7 Å", "on_the_relaxed_bare_face": "each element's outermost atom lies at a depth of 0.0 Å for O, 1.0 Å for Sr and 1.2 Å for Si", "note": "The lattice lengths are the unstrained crystal's, and the bare levels the strained film's.", "hse06_gap_eV": 6.46, "r2scan_rvv10_gap_without_spin_orbit_coupling_eV": 5.24, "spin_orbit_coupling_included": true, "bare_ionisation_energy_eV": 7.95, "bare_electron_affinity_eV": 1.49}, "fit": "2 cells of SrSiO₃(10-1) on 6 of HgCdTe₂(100), with [101] along [001], in 181.3 Å² and 360 atoms; the film is strained by +0.2% and −2.9% in the plane and +1.2% along its normal", "values": {"valence_offset_eV": -3.17, "conduction_offset_eV": 2.85, "work_of_separation_J_per_m2": 0.63, "shortest_distance_across_A": 2.2, "interface_dipole_eV": -0.33, "alignment": "straddling (type I), with the lower conduction edge in HgCdTe₂ and the higher valence edge in HgCdTe₂"}, "standard_errors": {}, "definitions": {"valence_offset_eV": "The film's valence edge less the substrate's.", "conduction_offset_eV": "The film's conduction edge less the substrate's.", "work_of_separation_J_per_m2": "The energy to part the interface into two relaxed slabs, with the film still strained.", "shortest_distance_across_A": "The shortest distance between an atom of the substrate and one of the film.", "interface_dipole_eV": "How far joining raises the film's levels against the substrate's, from where a common vacuum level puts them."}, "search": ["the learned potential PET-MAD, with D3's dispersion, relaxed 32 placings of 2 pairs of endings, and has a work of separation of 0.67 J/m² for this one", "HgCdTe₂ ends, before relaxing and in one cell of its face, in CdTe, HgTe at 2.3 Å", "SrSiO₃ ends, before relaxing and in one cell of its face, in O₂, Sr₂ at 1.0 Å, Si₂O₂ at 1.5 Å, O₄ at 1.7 Å", "HgCdTe₂'s indices are on its ordered cell's axes, and its (100) is the (110) face of its parent zincblende"], "other_endings": ["in the same DFT with HgCdTe₂ ending in HgTe, CdTe at 2.3 Å, which ranks 0.16 J/m² behind: valence offset −2.89 eV, conduction offset +3.13 eV, dipole −0.15 eV and work of separation 0.46 J/m², with a bare ionisation energy of 5.21 eV for HgCdTe₂ and O–Hg nearest across (its joined cell's furthest atom, of Hg, moved 0.81 Å)"], "bonding": "shortest distance across 2.20 Å (O–Cd, the film's atom first); contacts within 1.17 times their covalent radii and 0.7 Å of both atoms' shortest: O–Cd 2.2 per nm² at 2.20–2.24 Å, Sr–Te 3.3 per nm² at 3.24–3.71 Å", "structure": {"cell_A": [[0.0, 13.11, 0.0], [-13.827, 0.0, 0.0], [0.0, 0.0, 56.0]], "symbols": "Hg Te Cd Te Hg Te Cd Te Hg Te Cd Te Hg Te Cd Te Hg Te Cd Te Hg Te Cd Te Hg Te Cd Te Hg Te Cd Te Hg Te Cd Te Hg Te Cd Te Hg Te Cd Te Hg Te Cd Te Hg Te Cd Te Hg Te Cd Te Hg Te Cd Te Hg Te Cd Te Hg Te Cd Te Hg Te Cd Te Hg Te Cd Te Hg Te Cd Te Hg Te Cd Te Hg Te Cd Te Hg Te Cd Te Hg Te Cd Te Hg Te Cd Te Hg Te Cd Te Hg Te Cd Te Hg Te Cd Te Hg Te Cd Te Hg Te Cd Te O O Sr Sr Si Si O O O O O O Sr Sr Si Si O O O O O O O O Si Si Sr Sr O O O O Sr Sr Si Si O O O O O O Sr Sr Si Si O O O O O O O O Si Si Sr Sr O O O O Sr Sr Si Si O O O O O O Sr Sr Si Si O O O O O O O O Si Si Sr Sr O O O O Sr Sr Si Si O O O O O O Sr Sr Si Si O O O O O O O O Si Si Sr Sr O O O O Sr Sr Si Si O O O O O O Sr Sr Si Si O O O O O O O O Si Si Sr Sr O O O O Sr Sr Si Si O O O O O O Sr Sr Si Si O O O O O O O O Si Si Sr Sr O O O O Sr Sr Si Si O O O O O O Sr Sr Si Si O O O O O O O O Si Si Sr Sr O O O O Sr Sr Si Si O O O O O O Sr Sr Si Si O O O O O O O O Si Si Sr Sr O O", "substrate_atoms": 120, "positions_from_the_learned_potential_A": [[-9.22, 12.66, 7.79], [-6.92, 4.78, 6.99], [-6.91, 3.36, 9.43], [-9.22, 1.7, 9.53], [-9.22, 0.0, 11.81], [-6.91, 4.91, 11.81], [-6.91, 3.28, 14.11], [-9.22, 1.65, 14.11], [-9.22, 0.0, 16.42], [-6.91, 4.91, 16.42], [-6.91, 3.28, 18.72], [-9.22, 1.65, 18.72], [-9.22, 0.0, 21.03], [-6.91, 4.91, 21.03], [-6.91, 3.28, 23.33], [-9.22, 1.65, 23.33], [-9.14, 0.36, 25.93], [-6.8, 4.97, 25.61], [-6.83, 3.24, 27.8], [-9.27, 1.82, 28.29], [-9.22, 6.11, 7.79], [-6.92, 11.33, 6.99], [-6.91, 9.91, 9.43], [-9.22, 8.26, 9.53], [-9.22, 6.56, 11.81], [-6.91, 11.46, 11.81], [-6.91, 9.83, 14.11], [-9.22, 8.2, 14.11], [-9.22, 6.56, 16.42], [-6.91, 11.46, 16.42], [-6.91, 9.83, 18.72], [-9.22, 8.2, 18.72], [-9.22, 6.56, 21.03], [-6.91, 11.46, 21.03], [-6.91, 9.83, 23.33], [-9.22, 8.2, 23.33], [-9.12, 6.56, 25.64], [-7.04, 11.52, 25.61], [-7.01, 9.79, 27.81], [-9.18, 7.95, 28.05], [-4.61, 12.66, 7.79], [-2.31, 4.78, 6.99], [-2.3, 3.36, 9.43], [-4.61, 1.7, 9.53], [-4.61, 0.0, 11.81], [-2.3, 4.91, 11.81], [-2.3, 3.28, 14.11], [-4.61, 1.65, 14.11], [-4.61, 0.0, 16.42], [-2.3, 4.91, 16.42], [-2.3, 3.28, 18.72], [-4.61, 1.65, 18.72], [-4.61, 0.0, 21.03], [-2.3, 4.91, 21.03], [-2.3, 3.28, 23.33], [-4.61, 1.65, 23.33], [-4.72, 0.01, 25.65], [-2.47, 5.02, 25.57], [-2.44, 2.86, 27.28], [-4.66, 1.41, 28.06], [-4.61, 6.11, 7.79], [-2.31, 11.33, 6.99], [-2.3, 9.91, 9.43], [-4.61, 8.26, 9.53], [-4.61, 6.56, 11.81], [-2.3, 11.46, 11.81], [-2.3, 9.83, 14.11], [-4.61, 8.2, 14.11], [-4.61, 6.56, 16.42], [-2.3, 11.46, 16.42], [-2.3, 9.83, 18.72], [-4.61, 8.2, 18.72], [-4.61, 6.56, 21.03], [-2.3, 11.46, 21.03], [-2.3, 9.83, 23.33], [-4.61, 8.2, 23.33], [-4.69, 6.91, 25.93], [-2.38, 11.5, 25.56], [-2.13, 9.93, 27.84], [-4.57, 8.38, 28.3], [-0.0, 12.66, 7.79], [-11.52, 4.78, 6.99], [-11.52, 3.36, 9.43], [-13.82, 1.7, 9.53], [0.0, 0.0, 11.81], [-11.52, 4.91, 11.81], [-11.52, 3.28, 14.11], [0.0, 1.65, 14.11], [0.0, 0.0, 16.42], [-11.52, 4.91, 16.42], [-11.52, 3.28, 18.72], [0.0, 1.65, 18.72], [0.0, 0.0, 21.03], [-11.52, 4.91, 21.03], [-11.52, 3.28, 23.33], [0.0, 1.65, 23.33], [-13.81, 12.94, 25.55], [-11.46, 4.94, 25.57], [-11.72, 3.38, 27.85], [-0.05, 1.58, 27.72], [-0.0, 6.11, 7.79], [-11.52, 11.33, 6.99], [-11.52, 9.91, 9.43], [-13.82, 8.26, 9.53], [0.0, 6.56, 11.81], [-11.52, 11.46, 11.81], [-11.52, 9.83, 14.11], [0.0, 8.2, 14.11], [0.0, 6.56, 16.42], [-11.52, 11.46, 16.42], [-11.52, 9.83, 18.72], [0.0, 8.2, 18.72], [0.0, 6.56, 21.03], [-11.52, 11.46, 21.03], [-11.52, 9.83, 23.33], [0.0, 8.2, 23.33], [-0.02, 6.39, 25.55], [-11.36, 11.57, 25.57], [-11.4, 9.4, 27.28], [-13.79, 8.13, 27.73], [-11.21, 10.02, 49.01], [-9.56, 3.47, 49.01], [-10.53, 1.49, 48.05], [-10.23, 8.05, 48.05], [-11.74, 10.83, 47.78], [-9.03, 4.28, 47.78], [-0.46, 4.22, 47.55], [-13.39, 10.78, 47.55], [-1.25, 8.7, 47.31], [-12.6, 2.14, 47.3], [-11.38, 12.37, 47.44], [-9.37, 5.81, 47.44], [-0.1, 6.59, 46.41], [-13.75, 0.03, 46.41], [-13.3, 3.35, 46.55], [-0.55, 9.9, 46.56], [-9.62, 3.42, 46.43], [-11.14, 9.97, 46.43], [-9.3, 0.9, 45.8], [-11.46, 7.46, 45.81], [-12.56, 4.46, 45.68], [-1.29, 11.01, 45.68], [-13.42, 9.09, 45.44], [-0.43, 2.54, 45.44], [-8.99, 2.39, 45.3], [-11.78, 8.95, 45.3], [-10.3, 11.9, 44.95], [-10.47, 5.34, 44.95], [-1.08, 6.17, 44.29], [-12.78, 12.72, 44.29], [-9.35, 3.0, 43.87], [-11.41, 9.56, 43.88], [-0.06, 10.48, 43.28], [-13.8, 3.92, 43.28], [-1.42, 6.89, 42.91], [-12.43, 0.34, 42.91], [-10.78, 0.22, 42.74], [-9.98, 6.77, 42.73], [-11.67, 4.82, 42.58], [-9.1, 11.38, 42.58], [-1.06, 8.39, 42.53], [-12.79, 1.84, 42.53], [-10.38, 2.66, 41.69], [-10.38, 9.22, 41.69], [-9.79, 12.49, 41.69], [-10.97, 5.94, 41.69], [-13.06, 12.49, 41.69], [-0.79, 5.94, 41.69], [-12.78, 10.04, 40.85], [-1.07, 3.48, 40.86], [-9.1, 0.5, 40.8], [-11.67, 7.05, 40.8], [-9.98, 5.1, 40.65], [-10.78, 11.66, 40.65], [-12.43, 11.54, 40.47], [-1.42, 4.98, 40.47], [-13.8, 7.95, 40.11], [-0.06, 1.4, 40.11], [-11.45, 2.26, 39.49], [-9.31, 8.82, 39.49], [-12.77, 12.27, 39.09], [-1.08, 5.71, 39.09], [-10.43, 6.57, 38.47], [-10.34, 0.02, 38.47], [-11.79, 2.98, 38.11], [-8.98, 9.54, 38.11], [-0.41, 9.42, 37.93], [-13.44, 2.87, 37.93], [-1.3, 0.92, 37.78], [-12.55, 7.47, 37.78], [-11.43, 4.49, 37.72], [-9.33, 11.05, 37.72], [-0.01, 11.87, 36.88], [-0.01, 5.31, 36.88], [-13.25, 8.59, 36.89], [-0.6, 2.03, 36.89], [-9.6, 8.59, 36.88], [-11.16, 2.03, 36.89], [-9.33, 6.13, 36.05], [-11.44, 12.69, 36.05], [-12.55, 9.71, 35.99], [-1.3, 3.15, 35.99], [-13.44, 1.2, 35.84], [-0.41, 7.76, 35.84], [-8.98, 7.64, 35.66], [-11.79, 1.08, 35.66], [-10.34, 4.05, 35.31], [-10.42, 10.62, 35.29], [-1.02, 11.52, 34.66], [-12.83, 4.97, 34.67], [-9.33, 8.36, 34.29], [-11.45, 1.8, 34.28], [-0.1, 2.65, 33.64], [-13.75, 9.21, 33.64], [-1.42, 12.18, 33.27], [-12.43, 5.62, 33.28], [-10.79, 5.49, 33.15], [-9.96, 12.0, 33.11], [-11.64, 10.05, 32.83], [-9.09, 3.55, 33.01], [-1.09, 0.55, 32.78], [-12.76, 7.11, 32.78], [-10.25, 7.94, 32.12], [-10.43, 1.38, 32.13], [-9.76, 4.67, 32.11], [-10.91, 11.2, 31.99], [-13.05, 4.63, 32.09], [-0.8, 11.18, 32.09], [-12.75, 2.18, 31.25], [-1.09, 8.74, 31.25], [-9.01, 5.85, 31.37], [-11.65, 12.38, 31.24], [-9.88, 10.38, 30.97], [-10.73, 3.79, 31.1], [-12.37, 3.69, 30.88], [-1.48, 10.25, 30.88], [-13.72, 13.11, 30.54], [-0.13, 6.55, 30.54], [-12.76, 4.42, 29.52], [-1.09, 10.98, 29.52], [-4.3, 10.02, 49.01], [-2.65, 3.47, 49.01], [-3.62, 1.49, 48.05], [-3.32, 8.05, 48.05], [-4.82, 10.83, 47.78], [-2.11, 4.28, 47.78], [-7.37, 4.22, 47.55], [-6.48, 10.78, 47.55], [-8.16, 8.7, 47.31], [-5.68, 2.14, 47.3], [-4.47, 12.37, 47.44], [-2.46, 5.81, 47.44], [-7.02, 6.59, 46.41], [-6.84, 0.03, 46.41], [-6.39, 3.35, 46.55], [-7.46, 9.9, 46.56], [-2.71, 3.42, 46.43], [-4.23, 9.97, 46.43], [-2.39, 0.9, 45.8], [-4.54, 7.46, 45.81], [-5.65, 4.46, 45.68], [-8.21, 11.01, 45.68], [-6.51, 9.09, 45.44], [-7.34, 2.54, 45.44], [-2.07, 2.39, 45.3], [-4.86, 8.95, 45.3], [-3.39, 11.9, 44.95], [-3.55, 5.34, 44.95], [-7.99, 6.17, 44.29], [-5.86, 12.72, 44.29], [-2.44, 3.0, 43.87], [-4.5, 9.56, 43.88], [-6.97, 10.48, 43.28], [-6.88, 3.92, 43.28], [-8.33, 6.89, 42.91], [-5.52, 0.34, 42.91], [-3.87, 0.22, 42.74], [-3.07, 6.77, 42.73], [-4.76, 4.82, 42.58], [-2.18, 11.38, 42.58], [-7.98, 8.39, 42.53], [-5.87, 1.84, 42.53], [-3.47, 2.66, 41.69], [-3.47, 9.22, 41.69], [-2.88, 12.49, 41.69], [-4.06, 5.94, 41.69], [-6.15, 12.49, 41.69], [-7.7, 5.94, 41.69], [-5.87, 10.04, 40.85], [-7.98, 3.48, 40.86], [-2.18, 0.5, 40.8], [-4.76, 7.05, 40.8], [-3.07, 5.1, 40.65], [-3.87, 11.66, 40.65], [-5.52, 11.54, 40.47], [-8.33, 4.98, 40.47], [-6.88, 7.95, 40.11], [-6.97, 1.4, 40.11], [-4.54, 2.26, 39.49], [-2.4, 8.82, 39.49], [-5.85, 12.27, 39.09], [-8.0, 5.71, 39.09], [-3.51, 6.57, 38.47], [-3.43, 0.02, 38.47], [-4.87, 2.98, 38.11], [-2.06, 9.54, 38.11], [-7.33, 9.42, 37.93], [-6.52, 2.87, 37.93], [-8.21, 0.92, 37.78], [-5.64, 7.47, 37.78], [-4.52, 4.49, 37.72], [-2.42, 11.05, 37.72], [-6.92, 11.87, 36.88], [-6.93, 5.31, 36.88], [-6.34, 8.59, 36.89], [-7.52, 2.03, 36.89], [-2.69, 8.59, 36.88], [-4.25, 2.03, 36.89], [-2.41, 6.13, 36.05], [-4.53, 12.69, 36.05], [-5.64, 9.71, 35.99], [-8.21, 3.15, 35.99], [-6.53, 1.2, 35.84], [-7.33, 7.76, 35.84], [-2.06, 7.64, 35.66], [-4.88, 1.08, 35.66], [-3.43, 4.06, 35.29], [-3.51, 10.61, 35.31], [-7.96, 11.53, 34.68], [-5.89, 4.98, 34.69], [-2.4, 8.35, 34.28], [-4.53, 1.81, 34.29], [-7.0, 2.65, 33.67], [-6.86, 9.21, 33.67], [-8.32, 12.19, 33.28], [-5.53, 5.63, 33.28], [-3.89, 5.45, 33.11], [-3.06, 12.05, 33.15], [-4.77, 10.11, 33.02], [-2.21, 3.49, 32.83], [-8.03, 0.57, 32.81], [-5.82, 7.13, 32.8], [-3.42, 7.93, 32.13], [-3.6, 1.38, 32.12], [-2.94, 4.64, 31.98], [-4.09, 11.22, 32.1], [-6.19, 4.66, 32.12], [-7.66, 11.22, 32.11], [-5.95, 2.2, 31.3], [-7.9, 8.76, 31.3], [-2.2, 5.82, 31.24], [-4.83, 12.4, 31.37], [-3.12, 10.34, 31.1], [-3.97, 3.83, 30.97], [-5.62, 3.71, 30.87], [-8.23, 10.26, 30.87], [-6.82, 0.07, 30.45], [-7.03, 6.63, 30.46], [-6.25, 4.39, 29.57], [-7.61, 10.95, 29.57]], "relaxed_positions_A": [[-9.22, 12.66, 7.79], [-6.92, 4.78, 6.99], [-6.91, 3.36, 9.43], [-9.22, 1.7, 9.53], [-9.22, 0.0, 11.81], [-6.91, 4.91, 11.81], [-6.91, 3.28, 14.11], [-9.22, 1.65, 14.11], [-9.22, 0.0, 16.42], [-6.91, 4.91, 16.42], [-6.91, 3.28, 18.72], [-9.22, 1.65, 18.72], [-9.22, 0.0, 21.03], [-6.91, 4.91, 21.03], [-6.91, 3.28, 23.33], [-9.22, 1.65, 23.33], [-9.14, 0.39, 25.91], [-6.79, 4.97, 25.62], [-6.84, 3.22, 27.8], [-9.29, 1.82, 28.32], [-9.22, 6.11, 7.79], [-6.92, 11.33, 6.99], [-6.91, 9.91, 9.43], [-9.22, 8.26, 9.53], [-9.22, 6.56, 11.81], [-6.91, 11.46, 11.81], [-6.91, 9.83, 14.11], [-9.22, 8.2, 14.11], [-9.22, 6.56, 16.42], [-6.91, 11.46, 16.42], [-6.91, 9.83, 18.72], [-9.22, 8.2, 18.72], [-9.22, 6.56, 21.03], [-6.91, 11.46, 21.03], [-6.91, 9.83, 23.33], [-9.22, 8.2, 23.33], [-9.1, 6.56, 25.62], [-7.04, 11.52, 25.62], [-7.0, 9.77, 27.8], [-9.19, 7.95, 28.06], [-4.61, 12.66, 7.79], [-2.31, 4.78, 6.99], [-2.3, 3.36, 9.43], [-4.61, 1.7, 9.53], [-4.61, 0.0, 11.81], [-2.3, 4.91, 11.81], [-2.3, 3.28, 14.11], [-4.61, 1.65, 14.11], [-4.61, 0.0, 16.42], [-2.3, 4.91, 16.42], [-2.3, 3.28, 18.72], [-4.61, 1.65, 18.72], [-4.61, 0.0, 21.03], [-2.3, 4.91, 21.03], [-2.3, 3.28, 23.33], [-4.61, 1.65, 23.33], [-4.74, 0.01, 25.63], [-2.46, 5.04, 25.57], [-2.46, 2.88, 27.27], [-4.64, 1.4, 28.06], [-4.61, 6.11, 7.79], [-2.31, 11.33, 6.99], [-2.3, 9.91, 9.43], [-4.61, 8.26, 9.53], [-4.61, 6.56, 11.81], [-2.3, 11.46, 11.81], [-2.3, 9.83, 14.11], [-4.61, 8.2, 14.11], [-4.61, 6.56, 16.42], [-2.3, 11.46, 16.42], [-2.3, 9.83, 18.72], [-4.61, 8.2, 18.72], [-4.61, 6.56, 21.03], [-2.3, 11.46, 21.03], [-2.3, 9.83, 23.33], [-4.61, 8.2, 23.33], [-4.69, 6.95, 25.91], [-2.39, 11.5, 25.57], [-2.11, 9.93, 27.83], [-4.55, 8.37, 28.32], [-0.0, 12.66, 7.79], [-11.52, 4.78, 6.99], [-11.52, 3.36, 9.43], [-13.82, 1.7, 9.53], [0.0, 0.0, 11.81], [-11.52, 4.91, 11.81], [-11.52, 3.28, 14.11], [0.0, 1.65, 14.11], [0.0, 0.0, 16.42], [-11.52, 4.91, 16.42], [-11.52, 3.28, 18.72], [0.0, 1.65, 18.72], [0.0, 0.0, 21.03], [-11.52, 4.91, 21.03], [-11.52, 3.28, 23.33], [0.0, 1.65, 23.33], [-13.83, 12.94, 25.53], [-11.44, 4.94, 25.57], [-11.74, 3.38, 27.83], [-0.08, 1.59, 27.72], [-0.0, 6.11, 7.79], [-11.52, 11.33, 6.99], [-11.52, 9.91, 9.43], [-13.82, 8.26, 9.53], [0.0, 6.56, 11.81], [-11.52, 11.46, 11.81], [-11.52, 9.83, 14.11], [0.0, 8.2, 14.11], [0.0, 6.56, 16.42], [-11.52, 11.46, 16.42], [-11.52, 9.83, 18.72], [0.0, 8.2, 18.72], [0.0, 6.56, 21.03], [-11.52, 11.46, 21.03], [-11.52, 9.83, 23.33], [0.0, 8.2, 23.33], [-0.01, 6.39, 25.53], [-11.37, 11.59, 25.57], [-11.38, 9.43, 27.27], [-13.76, 8.14, 27.72], [-11.21, 10.0, 49.0], [-9.56, 3.45, 49.0], [-10.53, 1.47, 48.04], [-10.23, 8.03, 48.04], [-11.74, 10.82, 47.77], [-9.02, 4.26, 47.77], [-0.46, 4.2, 47.54], [-13.39, 10.76, 47.54], [-1.25, 8.68, 47.3], [-12.6, 2.12, 47.29], [-11.38, 12.35, 47.43], [-9.37, 5.8, 47.43], [-0.1, 6.57, 46.4], [-13.75, 0.02, 46.4], [-13.3, 3.33, 46.54], [-0.55, 9.89, 46.54], [-9.62, 3.4, 46.42], [-11.14, 9.96, 46.42], [-9.3, 0.89, 45.79], [-11.46, 7.44, 45.8], [-12.56, 4.44, 45.67], [-1.29, 10.99, 45.67], [-13.42, 9.07, 45.43], [-0.43, 2.52, 45.42], [-8.99, 2.38, 45.29], [-11.78, 8.93, 45.29], [-10.3, 11.88, 44.94], [-10.47, 5.33, 44.94], [-1.08, 6.15, 44.28], [-12.78, 12.71, 44.28], [-9.35, 2.99, 43.86], [-11.41, 9.54, 43.87], [-0.05, 10.46, 43.27], [-13.8, 3.91, 43.27], [-1.42, 6.87, 42.9], [-12.43, 0.32, 42.9], [-10.78, 0.2, 42.72], [-9.98, 6.76, 42.72], [-11.67, 4.81, 42.57], [-9.1, 11.36, 42.57], [-1.06, 8.38, 42.52], [-12.78, 1.82, 42.52], [-10.38, 2.64, 41.68], [-10.38, 9.2, 41.68], [-9.79, 12.48, 41.68], [-10.97, 5.92, 41.68], [-13.06, 12.48, 41.68], [-0.79, 5.92, 41.68], [-12.78, 10.02, 40.84], [-1.07, 3.47, 40.85], [-9.1, 0.49, 40.79], [-11.67, 7.04, 40.79], [-9.98, 5.09, 40.64], [-10.78, 11.64, 40.64], [-12.43, 11.53, 40.46], [-1.42, 4.97, 40.46], [-13.8, 7.94, 40.09], [-0.06, 1.38, 40.1], [-11.45, 2.24, 39.48], [-9.31, 8.8, 39.48], [-12.77, 12.25, 39.08], [-1.08, 5.69, 39.08], [-10.42, 6.56, 38.46], [-10.34, 0.01, 38.46], [-11.79, 2.97, 38.1], [-8.98, 9.53, 38.1], [-0.41, 9.41, 37.92], [-13.44, 2.85, 37.92], [-1.3, 0.9, 37.77], [-12.55, 7.46, 37.77], [-11.43, 4.47, 37.71], [-9.33, 11.03, 37.71], [-0.01, 11.85, 36.87], [-0.01, 5.3, 36.87], [-13.25, 8.57, 36.87], [-0.6, 2.02, 36.87], [-9.6, 8.57, 36.87], [-11.16, 2.02, 36.88], [-9.33, 6.12, 36.04], [-11.44, 12.67, 36.04], [-12.55, 9.69, 35.98], [-1.3, 3.13, 35.98], [-13.44, 1.18, 35.83], [-0.41, 7.74, 35.83], [-8.98, 7.62, 35.65], [-11.79, 1.07, 35.65], [-10.34, 4.04, 35.29], [-10.42, 10.6, 35.27], [-1.02, 11.51, 34.67], [-12.83, 4.95, 34.67], [-9.33, 8.35, 34.28], [-11.44, 1.79, 34.28], [-0.1, 2.65, 33.62], [-13.76, 9.21, 33.62], [-1.42, 12.17, 33.28], [-12.43, 5.62, 33.28], [-10.79, 5.48, 33.15], [-9.96, 12.0, 33.12], [-11.64, 10.05, 32.84], [-9.08, 3.55, 33.01], [-1.09, 0.55, 32.79], [-12.76, 7.11, 32.79], [-10.26, 7.94, 32.11], [-10.42, 1.38, 32.12], [-9.77, 4.67, 32.1], [-10.91, 11.2, 31.99], [-13.05, 4.62, 32.1], [-0.8, 11.18, 32.1], [-12.76, 2.18, 31.26], [-1.09, 8.73, 31.25], [-9.01, 5.85, 31.38], [-11.66, 12.38, 31.26], [-9.88, 10.39, 30.97], [-10.74, 3.79, 31.1], [-12.38, 3.69, 30.88], [-1.47, 10.24, 30.88], [-13.72, 13.1, 30.53], [-0.13, 6.54, 30.53], [-12.77, 4.42, 29.52], [-1.08, 10.98, 29.52], [-4.3, 10.0, 49.0], [-2.65, 3.45, 49.0], [-3.62, 1.47, 48.04], [-3.32, 8.03, 48.04], [-4.82, 10.82, 47.77], [-2.11, 4.26, 47.77], [-7.37, 4.2, 47.54], [-6.48, 10.76, 47.54], [-8.16, 8.68, 47.3], [-5.68, 2.12, 47.29], [-4.47, 12.35, 47.43], [-2.46, 5.8, 47.43], [-7.02, 6.57, 46.4], [-6.84, 0.02, 46.4], [-6.39, 3.33, 46.54], [-7.46, 9.89, 46.54], [-2.71, 3.4, 46.42], [-4.23, 9.96, 46.42], [-2.39, 0.89, 45.79], [-4.54, 7.44, 45.8], [-5.65, 4.44, 45.67], [-8.21, 10.99, 45.67], [-6.51, 9.07, 45.43], [-7.34, 2.52, 45.42], [-2.07, 2.38, 45.29], [-4.86, 8.93, 45.29], [-3.39, 11.88, 44.94], [-3.55, 5.33, 44.94], [-7.99, 6.15, 44.28], [-5.86, 12.71, 44.28], [-2.44, 2.99, 43.86], [-4.5, 9.54, 43.87], [-6.97, 10.46, 43.27], [-6.88, 3.91, 43.27], [-8.33, 6.87, 42.9], [-5.52, 0.32, 42.9], [-3.87, 0.2, 42.72], [-3.07, 6.76, 42.72], [-4.75, 4.81, 42.57], [-2.18, 11.36, 42.57], [-7.98, 8.38, 42.52], [-5.87, 1.82, 42.52], [-3.47, 2.64, 41.68], [-3.47, 9.2, 41.68], [-2.88, 12.48, 41.68], [-4.06, 5.92, 41.68], [-6.15, 12.48, 41.68], [-7.7, 5.92, 41.68], [-5.87, 10.02, 40.84], [-7.98, 3.47, 40.85], [-2.18, 0.49, 40.79], [-4.76, 7.04, 40.79], [-3.07, 5.09, 40.64], [-3.87, 11.64, 40.64], [-5.52, 11.53, 40.46], [-8.33, 4.97, 40.46], [-6.88, 7.94, 40.09], [-6.97, 1.38, 40.1], [-4.54, 2.24, 39.48], [-2.4, 8.8, 39.48], [-5.85, 12.25, 39.08], [-8.0, 5.69, 39.08], [-3.51, 6.56, 38.46], [-3.43, 0.01, 38.46], [-4.87, 2.97, 38.1], [-2.06, 9.53, 38.1], [-7.33, 9.41, 37.92], [-6.52, 2.85, 37.92], [-8.21, 0.9, 37.77], [-5.64, 7.46, 37.77], [-4.52, 4.47, 37.71], [-2.41, 11.03, 37.71], [-6.92, 11.85, 36.87], [-6.93, 5.3, 36.87], [-6.33, 8.57, 36.87], [-7.52, 2.02, 36.87], [-2.69, 8.57, 36.87], [-4.25, 2.02, 36.88], [-2.41, 6.12, 36.04], [-4.52, 12.67, 36.04], [-5.64, 9.69, 35.98], [-8.21, 3.13, 35.98], [-6.52, 1.18, 35.83], [-7.33, 7.74, 35.83], [-2.06, 7.62, 35.65], [-4.87, 1.07, 35.65], [-3.43, 4.05, 35.27], [-3.51, 10.59, 35.29], [-7.96, 11.52, 34.69], [-5.89, 4.97, 34.69], [-2.41, 8.35, 34.27], [-4.52, 1.8, 34.28], [-6.99, 2.65, 33.66], [-6.86, 9.21, 33.66], [-8.32, 12.18, 33.28], [-5.53, 5.63, 33.28], [-3.89, 5.44, 33.12], [-3.06, 12.04, 33.15], [-4.77, 10.1, 33.01], [-2.21, 3.49, 32.84], [-8.02, 0.57, 32.82], [-5.83, 7.13, 32.82], [-3.43, 7.93, 32.12], [-3.59, 1.38, 32.11], [-2.94, 4.64, 31.99], [-4.08, 11.22, 32.1], [-6.19, 4.65, 32.12], [-7.66, 11.21, 32.11], [-5.94, 2.2, 31.31], [-7.91, 8.75, 31.31], [-2.19, 5.83, 31.26], [-4.84, 12.4, 31.37], [-3.11, 10.34, 31.1], [-3.97, 3.84, 30.97], [-5.62, 3.7, 30.87], [-8.23, 10.26, 30.87], [-6.82, 0.07, 30.45], [-7.03, 6.62, 30.45], [-6.25, 4.38, 29.57], [-7.6, 10.94, 29.57]], "largest_force_eV_per_A": 0.078}, "run_times": ["structure search with the learned potential PET-MAD and D3 (360 atoms): 1,123 s on 16 vCPUs (AMD EPYC).", "r²SCAN+rVV10 potentials and edges of a bulk crystal in our DFT code, 2 runs (4 to 30 atoms): 4 to 16 s each on 16 vCPUs (AMD EPYC).", "HSE06 band edges of a bulk crystal in our DFT code (4 atoms): 8 s on 16 vCPUs (AMD EPYC).", "HSE06 band edges of a bulk crystal in our DFT code (30 atoms): 9 s on 60 vCPUs (AMD EPYC).", "r²SCAN+rVV10 relaxation of a slab in our DFT code, 2 runs (360 atoms): 840 to 1,846 s each on 60 vCPUs (Intel Xeon).", "r²SCAN+rVV10 single point of a slab in our DFT code, 2 runs (360 atoms): 575 to 596 s each on 60 vCPUs (Intel Xeon).", "r²SCAN+rVV10 relaxation of a slab in our DFT code, 3 runs (120 to 240 atoms): 377 to 391 s each on 16 vCPUs (AMD EPYC).", "r²SCAN+rVV10 single point of a slab in our DFT code, 3 runs (120 to 240 atoms): 156 to 270 s each on 16 vCPUs (AMD EPYC)."]}